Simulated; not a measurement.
{"formula": "NbRh6Sn", "space_group": "P4/mmm", "property": "plasma frequency and Fermi velocity", "method": {"name": "r²SCAN", "program": "The DFT code and BoltzTraP2 26.3.1", "known_error": "In our tests on 28 metals, its plasma frequencies missed the measured ones by 13% in the median and were mostly too high, most of all in the magnets Fe and FeSn, at 1.7 and 2.6 times the measured."}, "notes": ["BoltzTraP2 interpolated the bands from 175 irreducible k-points. The sums over the Fermi surface are at 300 K, without spin–orbit coupling. The plasma frequency is Drude's, unscreened. All electrons are taken to have one mean free path λ, which isn't calculated. Correlations that make electrons heavier are left out."], "structure": {"cell": {"a": 3.897, "c": 7.786}, "sites": [["Nb", "1a", 0, 0, 0], ["Rh", "1c", 0.5, 0.5, 0], ["Rh", "1d", 0.5, 0.5, 0.5], ["Rh", "4i", 0, 0.5, 0.2423], ["Sn", "1b", 0, 0, 0.5]], "relaxed_in": "r²SCAN", "starting_structure": "a guess, made by putting other elements into another crystal's structure, and relaxing or resizing it with learned potentials"}, "values": {"plasma_frequency_eV": 4.53, "rms_fermi_velocity_1e5_m_per_s": 4.75, "resistivity_times_mean_free_path_1e-16_ohm_m2": 12.1, "lowest_plasma_frequency_eV": 3.76, "highest_plasma_frequency_eV": 4.87, "resistivity_times_mean_free_path_along_best_axis_1e-16_ohm_m2": 10.4, "resistivity_times_mean_free_path_along_worst_axis_1e-16_ohm_m2": 18.0}, "ground_state": {"method": "r²SCAN", "program": "dft", "energy_above_hull_meV_per_atom": 0, "magnetic_order": "none"}, "notes_on_the_results": {"notes": ["The plasma frequency is 4.87 eV in the ab plane and 3.76 along c, with a root mean square of 4.53. On their own k-mesh, these sums have 0.51 states per eV and atom at the Fermi level.", "The resistivity times λ is 10.4 × 10⁻¹⁶ Ω m² in the ab plane and 18.0 along c, with a harmonic mean of 12.1."]}, "run_times": {"this_property": ["r²SCAN single point with band energies, 2 runs (8 atoms, 384 k-points): 15 s (bands at 72 k-points) and 16 s (bands at 175 k-points) on 4 vCPUs (AMD EPYC).", "r²SCAN single point with band energies (8 atoms, 384 k-points, bands at 320 k-points): 13 s on 16 vCPUs (AMD EPYC).", "BoltzTraP2, band interpolation and Boltzmann transport, 2 runs (8 atoms, 9 bands): 5 s (72 irreducible k-points) and 7 s (175 irreducible k-points) on 4 vCPUs (AMD EPYC).", "Together these used 6.3 vCPU-minutes."]}}